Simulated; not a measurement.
{"formula": "Hf5Rh6Pd", "space_group": "Immm", "property": "plasma frequency and Fermi velocity", "method": {"name": "r²SCAN", "program": "The DFT code and BoltzTraP2 26.3.1", "known_error": "In our tests on 28 metals, its plasma frequencies missed the measured ones by 13% in the median and were mostly too high, most of all in the magnets Fe and FeSn, at 1.7 and 2.6 times the measured."}, "notes": ["BoltzTraP2 interpolated the bands from 454 irreducible k-points. The sums over the Fermi surface are at 300 K, without spin–orbit coupling. The plasma frequency is Drude's, unscreened. All electrons are taken to have one mean free path λ, which isn't calculated. Correlations that make electrons heavier are left out."], "structure": {"cell": {"a": 4.407, "b": 6.93, "c": 13.071}, "sites": [["Hf", "2a", 0, 0, 0], ["Hf", "4i", 0, 0, 0.3592], ["Hf", "4j", 0.5, 0, 0.1784], ["Rh", "4h", 0, 0.2825, 0.5], ["Rh", "8l", 0, 0.2318, 0.1705], ["Pd", "2d", 0.5, 0, 0.5]], "relaxed_in": "r²SCAN", "starting_structure": "a guess, made by putting other elements into another crystal's structure, and relaxing or resizing it with learned potentials"}, "values": {"plasma_frequency_eV": 3.46, "rms_fermi_velocity_1e5_m_per_s": 4.17, "resistivity_times_mean_free_path_1e-16_ohm_m2": 18.1, "lowest_plasma_frequency_eV": 2.9, "highest_plasma_frequency_eV": 4.35, "resistivity_times_mean_free_path_along_best_axis_1e-16_ohm_m2": 11.7, "resistivity_times_mean_free_path_along_worst_axis_1e-16_ohm_m2": 25.9}, "ground_state": {"method": "r²SCAN", "program": "dft", "energy_above_hull_meV_per_atom": 13, "magnetic_order": "none"}, "notes_on_the_results": {"notes": ["The plasma frequency is 4.35 eV along b, 2.94 along a and 2.90 along c, with a root mean square of 3.46. On their own k-mesh, these sums have 0.44 states per eV and atom at the Fermi level.", "The resistivity times λ is 11.7 × 10⁻¹⁶ Ω m² along b, 24.1 along c and 25.9 along a, with a harmonic mean of 18.1."]}, "run_times": {"this_property": ["r²SCAN single point with band energies, 5 runs (12 atoms, 243 k-points): from 11 s (bands at 77 k-points) to 33 s (bands at 454 k-points) on 16 vCPUs, summing to 1.8 min.", "BoltzTraP2, band interpolation and Boltzmann transport, 3 runs (12 atoms, 5 bands): from 3 s (77 irreducible k-points) to 5 s (454 irreducible k-points) on 4 vCPUs (Intel Xeon), summing to 12 s.", "Together these used 30 vCPU-minutes."]}}